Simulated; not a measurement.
{"title": "Ordered monolayers of R–PO(OH)₂ (R = undecyl) on bare Al(111)", "method": "Plane-wave PAW DFT in VASP 6.6.1, at 0 K with no vibrations. rev-vdW-DF2 relaxed the structures, and r²SCAN+rVV10, optB88-vdW and BEEF-vdW are single points on those. The three vdW-DFs use VASP's recommended PAW datasets at 500 eV, and r²SCAN+rVV10 harder ones at 600 eV. The single points have real-space projectors, a dipole correction and on a metal a finer mesh of k-points than the relaxations. Smearing is Gaussian, of 0.15 eV on a metal and otherwise 0.03, and energies are extrapolated to none. At each density, rigid molecules with extended chains were packed from random starts, the learned potential PET-MAD-S with D3 relaxed and varied the best of those, and DFT relaxed the lowest few. The free molecule is the lowest of up to four conformers, with its chain extended. A second search on the potential began from the lowest arrangements of the heads and their protons that it had found with ethyl tails.", "known_errors": "This kind of calculation missed our marks against measured monolayers, each of which was compared at its measured density, or else at the one with the lowest energy per molecule. For 33 layers the change of work function was off by 0.5 to 0.6 eV (69 to 87%, by the functional), mostly too negative, which is about as poor as guessing one value. Only 8 of those were measured from a clean face, and there rev-vdW-DF2 was off by 0.4 eV (56%). The tilts of 22 were off by 23° (109%), mostly too large. The thicknesses of 13 were off by 18%, and the densities of 18 by 19%, both mostly too small. The energies are unchecked. A second, harder search of 55 random layers found a packing over 0.1 eV lower for 3 of them, by up to 0.3 eV (16%). It moved their changes of work function, which depend strongly on the packing, by about 0.14 eV (12%) on average, and by up to 1.6 eV. Finer k-points moved 16 layers' energies by at most 0.02 eV (0.3% on average). The layer is a perfect crystal with at most three molecules in its cell, on a flat face. So small a cell can space the heads unevenly, which overstates a layer's crowding. A real layer has disordered chains, domains and pinholes, and may rebuild the face, as thiolates do on Cu, Ag and Au by binding adatoms. The search started from the stated form of the head, with acidic protons free to move, so another form may be lower. No barrier to forming the layer, or to its falling apart, was calculated. The energies leave out the entropy that a gas loses on binding, and any solvent, so they don't by themselves say which density forms. ", "face": {"name": "bare Al(111)", "made": "The slab was cut from the bulk crystal, with 4 atomic layers. The lowest 2 are held at the bulk's places. It keeps the lattice constants of r²SCAN+rVV10, and was relaxed again in each layer's own cell.", "known_error": "This slab is thin: in single points with six more planes, three layers bound 0.05 to 0.14 eV (3 to 4%) more weakly, and their changes of work function were up to 0.1 eV (8%) more negative."}, "molecule": {"formula": "C₁₁H₂₅O₃P", "smiles": "OP(=O)(O)CCCCCCCCCCC", "R": "undecyl"}, "equation": "R–PO(OH)₂ → RPO₃H* + ½ H₂", "notation": "* marks what is on the face, and a negative energy is downhill from the clean face and the gas. A tilt is from the face's normal, and the thickness runs from the clean face's highest atom to each molecule's highest, both other than H, and is averaged over the cell's molecules. The change of work function is that of the vacuum level over the face, against that under the slab.", "layers": [{"molecules_per_nm²": 4.84, "area_per_molecule_Å²": 20.7, "molecules_in_the_cell": 1, "k_points": "10×10", "energy_of_the_equation_per_molecule_eV": {"rev-vdW-DF2": -3.27, "r²SCAN+rVV10": -3.34, "optB88-vdW": -3.82, "BEEF-vdW": -2.67}, "energy_per_area_in_rev-vdW-DF2_eV_per_nm²": -15.8, "change_of_work_function_eV": {"rev-vdW-DF2": -2.05, "r²SCAN+rVV10": -2.18, "optB88-vdW": -2.0, "BEEF-vdW": -1.97}, "work_function_of_the_clean_slab_eV": {"rev-vdW-DF2": 4.32, "r²SCAN+rVV10": 4.21, "optB88-vdW": 4.26, "BEEF-vdW": 4.32}, "tilt_of_each_tail_degrees": [35], "thickness_Å": 14.9, "gauche_bonds_within_the_cell's_tails": 0, "each_molecule's_bonds_to_the_face_Å": ["O–Al 1.92, O–Al 2.00"], "packings_relaxed_with_the_potential": 227, "DFT's_other_packings_above_it_eV_per_molecule": [0.0, 0.12, 0.12]}, {"molecules_per_nm²": 4.15, "area_per_molecule_Å²": 24.1, "molecules_in_the_cell": 2, "k_points": "4×9", "energy_of_the_equation_per_molecule_eV": {"rev-vdW-DF2": -3.34, "r²SCAN+rVV10": -3.33, "optB88-vdW": -3.89, "BEEF-vdW": -2.92}, "energy_per_area_in_rev-vdW-DF2_eV_per_nm²": -13.9, "change_of_work_function_eV": {"rev-vdW-DF2": -1.73, "r²SCAN+rVV10": -1.86, "optB88-vdW": -1.7, "BEEF-vdW": -1.66}, "work_function_of_the_clean_slab_eV": {"rev-vdW-DF2": 4.23, "r²SCAN+rVV10": 4.15, "optB88-vdW": 4.21, "BEEF-vdW": 4.27}, "tilt_of_each_tail_degrees": [42, 42], "thickness_Å": 13.9, "gauche_bonds_within_the_cell's_tails": 0, "each_molecule's_bonds_to_the_face_Å": ["O–Al 1.91, O–Al 1.99", "O–Al 1.90, O–Al 1.98"], "packings_relaxed_with_the_potential": 239, "DFT's_other_packings_above_it_eV_per_molecule": [0.11, 0.18, 0.19]}, {"molecules_per_nm²": 3.63, "area_per_molecule_Å²": 27.6, "molecules_in_the_cell": 1, "k_points": "7×8", "energy_of_the_equation_per_molecule_eV": {"rev-vdW-DF2": -3.34, "r²SCAN+rVV10": -3.32, "optB88-vdW": -3.87, "BEEF-vdW": -2.99}, "energy_per_area_in_rev-vdW-DF2_eV_per_nm²": -12.1, "change_of_work_function_eV": {"rev-vdW-DF2": -1.55, "r²SCAN+rVV10": -1.66, "optB88-vdW": -1.52, "BEEF-vdW": -1.48}, "work_function_of_the_clean_slab_eV": {"rev-vdW-DF2": 4.3, "r²SCAN+rVV10": 4.17, "optB88-vdW": 4.23, "BEEF-vdW": 4.29}, "tilt_of_each_tail_degrees": [49], "thickness_Å": 12.7, "gauche_bonds_within_the_cell's_tails": 0, "each_molecule's_bonds_to_the_face_Å": ["O–Al 1.90, O–Al 1.98"], "packings_relaxed_with_the_potential": 239, "DFT's_other_packings_above_it_eV_per_molecule": [0.0, 0.04]}], "between_the_densities": {"molecules_per_nm²_with_the_lowest_energy_per_molecule": {"rev-vdW-DF2": 4.15, "r²SCAN+rVV10": 4.84, "optB88-vdW": 4.15, "BEEF-vdW": 3.63}, "one_density_is_within_0.05_eV_of_the_lowest_in_every_method": true, "energy_of_each_added_molecule_eV": {"from 3.63 to 4.15 per nm²": {"rev-vdW-DF2": -3.4, "r²SCAN+rVV10": -3.4, "optB88-vdW": -4.0, "BEEF-vdW": -2.5}, "from 4.15 to 4.84 per nm²": {"rev-vdW-DF2": -2.8, "r²SCAN+rVV10": -3.4, "optB88-vdW": -3.4, "BEEF-vdW": -1.2}}, "note": "An added molecule's energy is a small difference between two layers, which magnifies their errors several times."}, "structure_of_one_layer": {"molecules_per_nm²": 4.84, "cell_Å": [[-4.23, -2.442, 0.0], [0.0, -4.885, 0.0], [0.0, 0.0, 42.0]], "atoms_Å": ["Al -2.82 -3.26 1.00 held", "Al -1.41 -4.07 3.30 held", "Al 0.04 0.01 5.71", "Al -2.81 -3.25 8.27", "Al -1.41 -0.81 1.00 held", "Al 0.00 -1.63 3.30 held", "Al -2.86 -4.87 5.73", "Al -1.41 -0.81 7.89", "Al 0.00 -3.26 1.00 held", "Al -2.82 -1.63 3.30 held", "Al -1.41 -2.49 5.70", "Al -0.00 -3.28 8.26", "O -2.99 -3.28 10.27", "P -3.95 -4.29 10.93", "O -4.07 -5.61 10.17", "O -5.42 -3.67 11.07", "C -3.43 -4.59 12.63", "C -4.38 -5.56 13.35", "C -3.87 -5.98 14.72", "C -4.83 -6.93 15.44", "C -4.34 -7.39 16.81", "C -5.30 -8.34 17.51", "C -4.82 -8.80 18.89", "C -5.79 -9.74 19.59", "C -5.33 -10.19 20.97", "C -6.32 -11.12 21.67", "C -5.87 -11.55 23.06", "H -6.14 -4.32 10.80", "H -3.40 -3.61 13.15", "H -2.41 -4.98 12.59", "H -5.38 -5.09 13.45", "H -4.53 -6.45 12.71", "H -2.88 -6.48 14.62", "H -3.69 -5.09 15.35", "H -5.02 -7.82 14.80", "H -5.82 -6.43 15.55", "H -3.35 -7.88 16.70", "H -4.16 -6.50 17.45", "H -5.48 -9.22 16.87", "H -6.29 -7.84 17.62", "H -4.64 -7.91 19.53", "H -3.83 -9.29 18.78", "H -5.96 -10.63 18.95", "H -6.78 -9.25 19.67", "H -4.35 -10.69 20.89", "H -5.16 -9.30 21.61", "H -7.30 -10.62 21.73", "H -6.48 -12.02 21.04", "H -5.74 -10.67 23.72", "H -4.90 -12.08 23.03", "H -6.60 -12.22 23.54"]}, "run_times": ["rev-vdW-DF2 relaxation of a molecule in VASP, with the learned potential PET-MAD-S choosing the steps, 4 runs (40 atoms): 436 to 760 s each on 32 vCPUs (AMD EPYC).", "single points of a molecule in VASP, in rev-vdW-DF2, optB88-vdW, BEEF-vdW (40 atoms): 299 s on 32 vCPUs (Intel Xeon).", "single points of a molecule in VASP, in r²SCAN+rVV10 (40 atoms): 511 s on 32 vCPUs (AMD EPYC).", "rev-vdW-DF2 relaxation of a molecule in VASP, with the learned potential PET-MAD-S choosing the steps (2 atoms): 160 s on 8 vCPUs (AMD EPYC).", "single points of a molecule in VASP, in rev-vdW-DF2, optB88-vdW, BEEF-vdW (2 atoms): 206 s on 8 vCPUs (AMD EPYC).", "single points of a molecule in VASP, in r²SCAN+rVV10 (2 atoms): 183 s on 8 vCPUs (AMD EPYC).", "search over packings with the learned potential PET-MAD-S and D3, 12 runs (24 to 55 atoms): 143 to 626 s each on 16 vCPUs (AMD EPYC).", "rev-vdW-DF2 relaxation in VASP, with the learned potential PET-MAD-S choosing the steps, 12 runs (51 to 106 atoms): 599 to 2,822 s each on 32 vCPUs (AMD EPYC, Intel Xeon).", "rev-vdW-DF2 relaxation in VASP, with the learned potential PET-MAD-S choosing the steps, 8 runs (12 to 28 atoms): 382 to 2,377 s each on 16 vCPUs (AMD EPYC, Intel Xeon).", "single points in VASP, in rev-vdW-DF2, optB88-vdW, BEEF-vdW, 4 runs (51 to 106 atoms): 897 to 2,107 s each on 32 vCPUs (AMD EPYC, Intel Xeon).", "single points in VASP, in r²SCAN+rVV10, 6 runs (12 to 106 atoms): 419 to 2,982 s each on 32 vCPUs (AMD EPYC, Intel Xeon).", "single points in VASP, in rev-vdW-DF2, with spin, 3 runs (51 to 106 atoms): 332 to 2,036 s each on 32 vCPUs (AMD EPYC, Intel Xeon).", "single points in VASP, in rev-vdW-DF2, optB88-vdW, BEEF-vdW, 4 runs (12 to 28 atoms): 534 to 1,054 s each on 16 vCPUs (AMD EPYC).", "search over packings with the learned potential PET-MAD-S and D3, 6 runs (52 to 106 atoms): 304 to 853 s each on 32 vCPUs (AMD EPYC, Intel Xeon)."]}